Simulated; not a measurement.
{"step": "Al(acac)Cl* → AlCl* + acac*", "abbreviations": {"acac": "acetylacetonate, C5H7O2"}, "face": "IrAl(110)", "method": "r²SCAN+rVV10 single points in two plane-wave PAW programs, our DFT code and VASP 6.6.1 (at 600 eV, mostly on its GW or hard potentials, with real-space projectors and from a rough start in RPBE), on a saddle and the minima on its two sides, as rev-vdW-DF2 made them from a learned potential's path. They share the slab of 64 atoms, the k-mesh and the smearing. Both values are without spin, so that they can be compared. rev-vdW-DF2 found no moment at the saddle, though r²SCAN may have a lower, magnetic state. The minima needn't be the lowest states of the reactants and products, and a star marks what is adsorbed. This tests the programs, and says nothing of the functional's own error.", "bonded": {"before": "Al to 2 Al and 2 Ir; C to 1 Ir (×3); O to 1 Al (×2)", "top": "Al to 2 Al and 2 Ir; C to 1 Ir (×3); O to 1 Al (×2)", "after": "Al to 2 Al and 2 Ir; C to 1 Ir (×3); O to 1 Al; O to 1 Al and 1 Ir"}, "top_above_the_minimum_before_it_eV": {"our DFT code": 0.769, "VASP": 0.781, "difference": "0.012 eV, 1.5% of their mean size"}, "top_above_the_minimum_after_it_eV": {"our DFT code": 0.101, "VASP": 0.1, "difference": "0.001 eV, 1.0% of their mean size"}, "run_times": ["r²SCAN+rVV10 single point on a slab in our DFT code, with a search for lower electronic states, 3 runs (80 atoms): 107 to 310 s each on 16 vCPUs (AMD EPYC, Intel Xeon)."]}